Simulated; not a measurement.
{"formula": "Ba2LaCu6", "space_group": "P6/mmm", "property": "plasma frequency and Fermi velocity", "method": {"name": "r²SCAN", "program": "The DFT code and BoltzTraP2 26.3.1", "known_error": "In our tests on 28 metals, its plasma frequencies missed the measured ones by 13% in the median and were mostly too high, most of all in the magnets Fe and FeSn, at 1.7 and 2.6 times the measured."}, "notes": ["BoltzTraP2 interpolated the bands from 1342 irreducible k-points. The sums over the Fermi surface are at 300 K, without spin–orbit coupling. The plasma frequency is Drude's, unscreened. All electrons are taken to have one mean free path λ, which isn't calculated. Correlations that make electrons heavier are left out."], "values": {"plasma_frequency_eV": 4.01, "rms_fermi_velocity_1e5_m_per_s": 4.71, "resistivity_times_mean_free_path_1e-16_ohm_m2": 15.8, "lowest_plasma_frequency_eV": 3.5, "highest_plasma_frequency_eV": 4.24, "resistivity_times_mean_free_path_along_best_axis_1e-16_ohm_m2": 14.8, "resistivity_times_mean_free_path_along_worst_axis_1e-16_ohm_m2": 18.2}, "structure": {"cell": {"a": 7.565, "c": 4.194}, "sites": [["Ba", "2c", "1/3", "2/3", 0], ["La", "1a", 0, 0, 0], ["Cu", "6k", 0.3249, 0, 0.5]], "relaxed_in": "r²SCAN", "starting_structure": "a guess, made by putting other elements into a known structure and scaling its cell"}, "ground_state": {"method": "r²SCAN", "program": "dft", "energy_above_hull_meV_per_atom": 80, "magnetic_order": "none"}, "notes_on_the_results": {"notes": ["The plasma frequency is 4.24 eV in the ab plane and 3.50 along c, with a root mean square of 4.01. On their own k-mesh, these sums have 0.64 states per eV and atom at the Fermi level.", "The resistivity times λ is 14.8 × 10⁻¹⁶ Ω m² in the ab plane and 18.2 along c, with a harmonic mean of 15.8."]}, "run_times": {"this_property": ["r²SCAN single point with band energies (9 atoms, 270 k-points, bands at 42 k-points): 18 s on 4 vCPUs (AMD EPYC).", "r²SCAN single point with band energies, 9 runs (9 atoms, 270 k-points): from 11 s (bands at 108 k-points) to 20 s (bands at 671 k-points) on 16 vCPUs (AMD EPYC), summing to 2.4 min.", "BoltzTraP2, band interpolation and Boltzmann transport, 5 runs (9 atoms): from 6 s (7 bands, 42 irreducible k-points) to 31 s (7 bands, 1,342 irreducible k-points) on 4 vCPUs (AMD EPYC), summing to 67 s.", "Together these used 43 vCPU-minutes."]}}